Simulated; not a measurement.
{"property": "how strain changes a point defect's energies", "host": "SiGe ordered as zinc blende", "formula": "SiGe", "defect": "Nb on a site of Si", "symbol": "Nb_Si", "method": "Plane-wave PAW DFT, in a supercell of 256 sites with one k-point away from Γ, Gaussian smearing of 0.01 eV and no symmetry, at 0 K and without vibrations, dispersion or spin–orbit coupling. Each charge starts from its own lowest site, structure and spin, which a search of many sites, rebonded shapes and random moves had found in r²SCAN and HSE06, without strain. Other low shapes or spins were tried again here, and any that came lower was taken. HSE06 relaxed the atoms to 0.005 eV/Å without strain, and to 0.01 at each strain of the series. DD-r²SCAN and r²SCAN each moved the atoms again, without strain. Each method has its own lattice and elastic constants, and its cutoff's middle is 390 eV in HSE06, 450 eV in DD-r²SCAN and 450 eV in r²SCAN. DD-r²SCAN is a dielectric-dependent global hybrid on r²SCAN, whose 7.7% of exact exchange is the inverse of r²SCAN's optical permittivity. G₀W₀ gives only the slope of the host's gap, on r²SCAN's orbitals and lattice and among 6×6×6 k-points. Each relaxed cell was searched for lower electronic states, with an open shell's net spin held. A strained one starts from the unstrained structure and magnetic order, so another form may come lower under strain. Dipoles come from the stress less the perfect supercell's, averaged over the defect's own symmetry. Charged formation energies have Kumagai and Oba's correction, with r²SCAN's static permittivity and its slope in the strain. Their dipoles take the band edge's own slope, in place of the program's estimated offset.", "known_error": "Against measurements, and as a share of their mean size, HSE06 missed the volumes of 12 dopants in Si, Ge, GaAs and diamond by 20% on average, the pressure shifts of 16 levels in Si, Ge, GaAs and InP by 19%, and the traceless dipoles of 6 defects in Si and diamond by 26%, with every clear sign right. Most of those levels' shifts are largely the band's own. No other host was checked, and so no oxide or nitride.", "definitions": "Strain and stress are positive in tension. The conventional cell's a lies along x and its b in the plane of x and y, and tensors are listed as xx, yy, zz, yz, xz and xy. The elastic dipole is minus the formation energy's slope in the strain, with the atoms' chemical potentials fixed. The relaxation volume is that energy's slope in the pressure, where 1 Å³ is 6.24 meV/GPa. It's the crystal's change of volume at a fixed number of sites. An atom's listed neighbours are only its nearest, and may leave out bonds that are over about a tenth longer. A charged defect's values depend on where its electrons go, and have the Fermi level tied to the valence band's top unless they name the conduction band. Where a strain splits either edge, dipoles and slopes take its mean, while the series takes the highest valence state and the lowest conduction one. Under biaxial strain the crystal is a film on the named plane with a free face, and under uniaxial stress a bar along the named direction with free sides, both by linear elasticity. Slopes are for the printed orientation under each equivalent plane or direction. The series takes at each sign the one that lowers the energy most, as if the defect could turn. Each charge is oriented and turned by itself, so the difference of two charges' printed slopes needn't be a level's.", "notes": ["The series has no value for the charge +1 at any strain, since its run didn't finish."], "host_crystal": {"space_group": "F-43m", "a_b_c_Å": {"HSE06": [5.551, 5.551, 5.551], "DD-r²SCAN": [5.539, 5.539, 5.539], "r²SCAN": [5.547, 5.547, 5.547]}, "volume_per_atom_Å3": {"HSE06": 21.38, "DD-r²SCAN": 21.24, "r²SCAN": 21.33}, "bulk_modulus_GPa": {"HSE06": 85, "DD-r²SCAN": 87, "r²SCAN": 84}, "elastic_constants_in_HSE06_GPa": {"C11": 150, "C12": 53, "C44": 76}, "band_gap_eV": {"HSE06": 1.1, "DD-r²SCAN": 1.08, "r²SCAN": 0.77}, "gap_under_pressure_meV_per_GPa": {"HSE06": -17.6, "DD-r²SCAN": -16.5, "r²SCAN": -17.5, "G₀W₀": -11.4}, "dipole_to_add_per_unit_charge_for_the_conduction_band_in_HSE06_eV": [-1.5, -1.5, -1.5, 0.0, 0.0, 0.0]}, "states": [{"charge": 1, "net_spin_μB": 0, "structure_in_HSE06": {"point_group_within_0.04_Å": "3m", "in_words": "One Nb has 3 Ge at 2.49 Å and 1 Ge at 2.83 Å, and lies 0.89 Å from a site of Si, which in the perfect crystal has 4 neighbours at a mean 2.40 Å. The host's other largest moves are Ge by 0.46 Å.", "nearest_atoms_Å": ["Nb 0.00 0.00 0.00", "Ge 2.16 -0.88 -0.88", "Ge -0.88 2.16 -0.88", "Ge -0.88 -0.88 2.16", "Ge 1.64 1.64 1.63"]}, "Bader_charges_and_volumes_in_HSE06": "Nb +1.00 e and 19.1 Å³; the perfect host's Ge -0.29 e and 23.2 Å³; the perfect host's Si +0.29 e and 19.6 Å³", "elastic_dipole_eV": {"HSE06": [0.8, 0.8, 0.8, -5.1, -5.1, -5.1], "DD-r²SCAN": [1.3, 1.3, 1.3, -5.2, -5.2, -5.2], "r²SCAN": [1.3, 1.3, 1.3, -5.2, -5.2, -5.2]}, "relaxation_volume_Å3": {"HSE06": 1.4, "DD-r²SCAN": 2.5, "r²SCAN": 2.5}, "relaxation_volume_with_the_Fermi_level_at_the_conduction_band_Å3": {"HSE06": -1.4, "DD-r²SCAN": -0.2, "r²SCAN": -0.3}, "slopes_of_the_formation_energy": {"meV_per_%_of_biaxial_strain": {"(0 0 1), (0 1 0), (1 0 0)": {"HSE06": -10, "DD-r²SCAN": -17, "r²SCAN": -17}}, "meV_per_%_of_strain_under_uniaxial_stress": {"[1 1 0], [0 1 1], [1 0 1]": {"HSE06": 49, "DD-r²SCAN": 46, "r²SCAN": 45}, "[1 -1 0], [1 0 -1], [0 1 -1]": {"HSE06": -58, "DD-r²SCAN": -63, "r²SCAN": -62}}}}, {"charge": 0, "net_spin_μB": 1, "structure_in_HSE06": {"point_group_within_0.04_Å": "-42m", "in_words": "One Nb has 4 Ge at 2.54 Å, and lies on a site of Si, which in the perfect crystal has 4 neighbours at a mean 2.40 Å. The largest moments, in μB, are 0.85 on Nb.", "nearest_atoms_Å": ["Nb 0.00 0.00 0.00", "Ge 1.46 -1.46 -1.48", "Ge -1.46 1.46 -1.48", "Ge -1.46 -1.46 1.49", "Ge 1.46 1.46 1.49"]}, "Bader_charges_and_volumes_in_HSE06": "Nb +1.02 e and 20.7 Å³", "elastic_dipole_eV": {"HSE06": [4.9, 4.9, 7.6, 0.0, 0.0, 0.0], "DD-r²SCAN": [5.1, 5.1, 7.7, 0.0, 0.0, 0.0], "r²SCAN": [4.9, 4.9, 7.5, 0.0, 0.0, 0.0]}, "relaxation_volume_Å3": {"HSE06": 10.9, "DD-r²SCAN": 11.0, "r²SCAN": 10.9}, "slopes_of_the_formation_energy": {"meV_per_%_of_biaxial_strain": {"(0 0 1)": {"HSE06": -45, "DD-r²SCAN": -47, "r²SCAN": -46}, "(0 1 0), (1 0 0)": {"HSE06": -90, "DD-r²SCAN": -92, "r²SCAN": -90}}, "meV_per_%_of_strain_under_uniaxial_stress": {"[1 1 0], [1 -1 0]": {"HSE06": -22, "DD-r²SCAN": -23, "r²SCAN": -22}, "[1 0 -1], [0 1 1], [0 1 -1], [1 0 1]": {"HSE06": -43, "DD-r²SCAN": -45, "r²SCAN": -43}}}}, {"charge": -1, "net_spin_μB": 2, "structure_in_HSE06": {"point_group_within_0.04_Å": "-43m", "in_words": "One Nb has 4 Ge at 2.54 Å, and lies on a site of Si, which in the perfect crystal has 4 neighbours at a mean 2.40 Å. The largest moments, in μB, are 1.53 on Nb.", "nearest_atoms_Å": ["Nb 0.00 0.00 0.00", "Ge 1.47 -1.46 -1.46", "Ge -1.46 1.47 -1.46", "Ge -1.46 -1.46 1.47", "Ge 1.46 1.46 1.47"]}, "Bader_charges_and_volumes_in_HSE06": "Nb +0.96 e and 20.8 Å³", "elastic_dipole_eV": {"HSE06": [6.2, 6.2, 6.2, 0.0, 0.0, 0.0], "DD-r²SCAN": [6.2, 6.2, 6.2, 0.0, 0.0, 0.0], "r²SCAN": [5.9, 5.9, 5.9, 0.0, 0.0, 0.0]}, "relaxation_volume_Å3": {"HSE06": 11.6, "DD-r²SCAN": 11.5, "r²SCAN": 11.2}, "relaxation_volume_with_the_Fermi_level_at_the_conduction_band_Å3": {"HSE06": 14.4, "DD-r²SCAN": 14.2, "r²SCAN": 14.0}, "slopes_of_the_formation_energy": {"meV_per_%_of_biaxial_strain": {"(0 0 1), (0 1 0), (1 0 0)": {"HSE06": -80, "DD-r²SCAN": -81, "r²SCAN": -77}}, "meV_per_%_of_strain_under_uniaxial_stress": {"[1 1 0], [1 -1 0], [1 0 -1], [0 1 1], [0 1 -1], [1 0 1]": {"HSE06": -38, "DD-r²SCAN": -39, "r²SCAN": -37}}}}], "levels": [{"transition": "(+1/0)", "notes": ["In r²SCAN it lies outside the gap."], "above_the_valence_band_eV": {"HSE06": 0.1, "DD-r²SCAN": 0.0, "r²SCAN": -0.08}, "growth_of_its_distance_from_the_valence_band_meV_per_GPa": {"HSE06": 59, "DD-r²SCAN": 53, "r²SCAN": 53}, "growth_of_its_distance_from_the_conduction_band_meV_per_GPa": {"HSE06": -77, "DD-r²SCAN": -70, "r²SCAN": -70}}, {"transition": "(0/-1)", "above_the_valence_band_eV": {"HSE06": 0.45, "DD-r²SCAN": 0.38, "r²SCAN": 0.24}, "growth_of_its_distance_from_the_valence_band_meV_per_GPa": {"HSE06": 4, "DD-r²SCAN": 3, "r²SCAN": 2}, "growth_of_its_distance_from_the_conduction_band_meV_per_GPa": {"HSE06": -22, "DD-r²SCAN": -20, "r²SCAN": -19}}], "agreement_of_the_methods": "Each of the defect's volumes and slopes has 3 methods. Of the 18 that aren't close to zero, they agree on every sign, and their range is a median 6% of the largest size. They agree on the order of the charges' volumes.", "series_in_HSE06": {"hydrostatic_pressure": {"volume_change_%": [-1.5, 0.0, 1.5], "pressure_GPa": [1.32, 0.0, -1.23], "band_gap_eV": [1.074, 1.096, 1.118], "charge_+1": {"change_in_formation_energy_meV": [null, 0, null], "the_same_at_the_conduction_band_meV": [null, 0, null], "mean_distance_from_Nb_to_its_3_nearest_Ge_Å": [null, 2.491, null]}, "charge_0": {"change_in_formation_energy_meV": [88, 0, -86], "mean_distance_from_Nb_to_its_4_nearest_Ge_Å": [2.535, 2.544, 2.554]}, "charge_-1": {"change_in_formation_energy_meV": [94, 0, -92], "mean_distance_from_Nb_to_its_4_nearest_Ge_Å": [2.526, 2.536, 2.546]}, "(+1/0)_above_the_valence_band_eV": [null, 0.096, null], "(0/-1)_above_the_valence_band_eV": [0.451, 0.446, 0.44]}, "biaxial_strain_on_(0 0 1)_unless_another_is_named": {"strain_%": [-2.0, -1.0, 0.0, 1.0, 2.0], "stress_GPa": [-3.53, -1.71, 0.0, 1.6, 3.09], "volume_change_per_unit_strain": 1.29, "band_gap_eV": [0.855, 0.977, 1.096, 0.923, 0.755], "rise_of_the_valence_top_beyond_its_mean_slope_meV": [99, 47, 0, 88, 174], "what_spin–orbit_coupling_would_add_to_that_rise_meV": [1, 0, 0, -29, -40], "charge_+1": {"change_in_formation_energy_meV": [null, null, 0, null, null], "the_same_at_the_conduction_band_meV": [null, null, 0, null, null], "mean_distance_from_Nb_to_its_3_nearest_Ge_Å": [null, null, 2.491, null, null]}, "charge_0": {"plane": ["(0 0 1)", "(0 0 1)", null, "(0 1 0)", "(0 1 0)"], "change_in_formation_energy_meV": [53, 36, 0, -99, -208], "mean_distance_from_Nb_to_its_4_nearest_Ge_Å": [2.527, 2.536, 2.544, 2.553, 2.561]}, "charge_-1": {"change_in_formation_energy_meV": [37, 27, 0, -172, -350], "mean_distance_from_Nb_to_its_4_nearest_Ge_Å": [2.52, 2.527, 2.536, 2.544, 2.553]}, "(+1/0)_above_the_valence_band_eV": [null, null, 0.096, null, null], "(0/-1)_above_the_valence_band_eV": [0.43, 0.436, 0.446, 0.372, 0.304]}, "uniaxial_stress_along_[1 1 0]_unless_another_is_named": {"strain_%": [-1.0, 0.0, 1.0], "stress_GPa": [-1.62, 0.0, 1.55], "volume_change_per_unit_strain": 0.62, "band_gap_eV": [0.991, 1.096, 1.006], "rise_of_the_valence_top_beyond_its_mean_slope_meV": [71, 0, 42], "what_spin–orbit_coupling_would_add_to_that_rise_meV": [-24, 0, -8], "charge_+1": {"change_in_formation_energy_meV": [null, 0, null], "the_same_at_the_conduction_band_meV": [null, 0, null], "mean_distance_from_Nb_to_its_3_nearest_Ge_Å": [null, 2.491, null]}, "charge_0": {"direction": ["[1 1 0]", null, "[1 0 -1]"], "change_in_formation_energy_meV": [13, 0, -48], "mean_distance_from_Nb_to_its_4_nearest_Ge_Å": [2.54, 2.544, 2.548]}, "charge_-1": {"change_in_formation_energy_meV": [-36, 0, -83], "mean_distance_from_Nb_to_its_4_nearest_Ge_Å": [2.532, 2.536, 2.54]}, "(+1/0)_above_the_valence_band_eV": [null, 0.096, null], "(0/-1)_above_the_valence_band_eV": [0.396, 0.446, 0.411]}}, "run_times": ["r²SCAN relaxation and search for lower states of the perfect supercell, in the DFT code (256 atoms): 131 s on 32 vCPUs (AMD EPYC).", "r²SCAN relaxation, in the DFT code, 4 runs (256 atoms): 301 to 610 s each on 16 vCPUs (AMD EPYC, AMD EPYC 9755, Intel Xeon).", "HSE06 relaxation and search for lower states of the perfect supercell, in the DFT code (256 atoms): 55 s on one H200.", "HSE06 relaxation and search for lower states, in the DFT code, 3 runs (256 atoms): 2,534 to 7,274 s each on 32 vCPUs (AMD EPYC 9755, Intel Xeon).", "HSE06 relaxations and searches for lower states under strain of the perfect supercell, in the DFT code, 5 runs (256 atoms): 92 to 180 s each on one H200.", "HSE06 relaxations and searches for lower states under strain of the perfect supercell, in the DFT code (256 atoms): 205 s on one H100.", "HSE06 relaxations and searches for lower states under strain, in the DFT code (256 atoms): 1,420 s on one H100.", "HSE06 relaxations and searches for lower states under strain, in the DFT code (256 atoms): 11,977 s on 32 vCPUs (AMD EPYC).", "DD-r²SCAN relaxation and search for lower states of the perfect supercell, in the DFT code (256 atoms): 74 s on one H200.", "DD-r²SCAN relaxation and search for lower states, in the DFT code, 3 runs (256 atoms): 89 to 203 s each on one H100.", "r²SCAN relaxation and search for lower states, in the DFT code, 3 runs (256 atoms): 459 to 1,262 s each on 32 vCPUs (AMD EPYC 9755)."]}